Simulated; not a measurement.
{"formula": "La2CuIn7", "space_group": "P4mm", "property": "plasma frequency and Fermi velocity", "method": {"name": "r²SCAN", "program": "The DFT code and BoltzTraP2 26.3.1", "known_error": "In our tests on 28 metals, its plasma frequencies missed the measured ones by 13% in the median and were mostly too high, most of all in the magnets Fe and FeSn, at 1.7 and 2.6 times the measured."}, "notes": ["BoltzTraP2 interpolated the bands from 1350 irreducible k-points. The sums over the Fermi surface are at 300 K, without spin–orbit coupling. The plasma frequency is Drude's, unscreened. All electrons are taken to have one mean free path λ, which isn't calculated. Correlations that make electrons heavier are left out."], "structure": {"cell": {"a": 4.696, "c": 11.704}, "sites": [["La", "1a", 0, 0, 0], ["La", "1b", 0.5, 0.5, 0.4854], ["Cu", "1a", 0, 0, 0.3618], ["In", "1a", 0, 0, 0.5757], ["In", "1b", 0.5, 0.5, 0.1081], ["In", "1b", 0.5, 0.5, 0.8757], ["In", "2c", 0.5, 0, 0.2593], ["In", "2c", 0.5, 0, 0.7304]], "relaxed_in": "r²SCAN", "starting_structure": "a guess, made by putting other elements into another crystal's structure, and relaxing or resizing it with learned potentials"}, "values": {"plasma_frequency_eV": 3.24, "rms_fermi_velocity_1e5_m_per_s": 6.03, "resistivity_times_mean_free_path_1e-16_ohm_m2": 30.6, "lowest_plasma_frequency_eV": 2.1, "highest_plasma_frequency_eV": 3.68, "resistivity_times_mean_free_path_along_best_axis_1e-16_ohm_m2": 24.8, "resistivity_times_mean_free_path_along_worst_axis_1e-16_ohm_m2": 56.8}, "ground_state": {"method": "r²SCAN", "program": "dft", "energy_above_hull_meV_per_atom": 55, "magnetic_order": "none"}, "notes_on_the_results": {"notes": ["The plasma frequency is 3.68 eV in the ab plane and 2.10 along c, with a root mean square of 3.24. On their own k-mesh, these sums have 0.29 states per eV and atom at the Fermi level.", "The resistivity times λ is 24.8 × 10⁻¹⁶ Ω m² in the ab plane and 56.8 along c, with a harmonic mean of 30.6."]}, "run_times": {"this_property": ["r²SCAN single point with band energies (10 atoms, 196 k-points, bands at 40 k-points): 24 s on 4 vCPUs (AMD EPYC).", "r²SCAN single point with band energies, 8 runs (10 atoms, 196 k-points): from 14 s (bands at 92 k-points) to 63 s (bands at 1,350 k-points) on 16 vCPUs (AMD EPYC), summing to 4.2 min.", "BoltzTraP2, band interpolation and Boltzmann transport, 5 runs (10 atoms): from 4 s (5 bands, 40 irreducible k-points) to 17 s (6 bands, 1,350 irreducible k-points) on 4 vCPUs (Intel Xeon), summing to 39 s.", "Together these used 72 vCPU-minutes."]}}